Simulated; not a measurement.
{"formula": "LaNi5Sn2", "space_group": "Immm", "property": "orbital make-up of the electronic states", "method": {"name": "r²SCAN, with Löwdin's projections of the states", "program": "our DFT code", "known_error": "In our tests on 61 crystals, our DFT code and VASP agreed within 0.05 eV on a centre and 1 point on a share nine times in ten, but another choice of orbitals often changes a share by 10 to 60% of itself, and typically moves a centre by 0.1 eV, or by 0.3 for an early metal's d and 0.7 for a metal's p."}, "notes": ["Our DFT code projects the states on free atoms' orbitals, made orthogonal by Löwdin's method, and our own script averages over energy, so counts and shares are approximate.", "A shell's centre is the mean energy of the middle 80% of its filled states, over all its element's atoms, and its marks are the means around their 10% and 90% points. Its count includes its share of the bonds, so a formally empty shell has one too.", "Energies are from the Fermi level, and states are counted down to −12 eV, or −17 for La 5d, Sn 5s and Sn 5p. A shell may have gaps between its marks, so its centre is a mean and needn't be a level. Weight in a distant band can pull a mark far out, and the centre too.", "Densities of states are of both spins, and are converged to about 5%, except beside narrow peaks and in dips. Those at the Fermi level are averaged over about 0.1 eV, so beside a steep edge they take in its tail.", "The rest of the states lies in shells that aren't named, such as most elements' outer s, or in no orbital, as between the atoms. Most metals' empty p shells aren't projected on, so their neighbours' counts and shares take in part of that weight.", "The d shell of La is wide enough to take in part of the neighbours' states, so its weight in the filled states and at the Fermi level can be too high.", "The f shell of La is empty in the free atom, so its count is mixed in from other states, and its weight in the filled states and at the Fermi level depends much on the projection.", "These states are calculated without spin–orbit coupling, which would split Sn 5p."], "values": {"filled_shells": {"La 5d": {"electrons_per_atom": 2.3, "centre_eV": -2.46, "lower_mark_eV": -6.2, "upper_mark_eV": -0.5}, "La 4f": {"electrons_per_atom": 0.2, "centre_eV": -1.6, "lower_mark_eV": -3.6, "upper_mark_eV": -0.3}, "Ni 3d": {"electrons_per_atom": 8.9, "centre_eV": -1.7, "lower_mark_eV": -3.1, "upper_mark_eV": -0.6}, "Sn 5s": {"electrons_per_atom": 1.5, "centre_eV": -7.9, "lower_mark_eV": -9.6, "upper_mark_eV": -3.6}, "Sn 5p": {"electrons_per_atom": 2.9, "centre_eV": -3.29, "lower_mark_eV": -6.0, "upper_mark_eV": -0.8}}, "states_at_the_fermi_level_per_eV_per_atom": 0.86, "mean_states_per_eV_per_atom_in_ranges_from_the_fermi_level": {"−1.5 to 0 eV": 1.92, "−0.3 to 0 eV": 0.89, "0 to 0.3 eV": 0.66, "0 to 1.5 eV": 0.52}, "shares_at_the_fermi_level_percent": {"Ni 3d": 66, "Sn 5p": 14, "La 5d": 7, "Sn 5s": 2, "La 4f": 1, "the rest": 10}, "states_at_the_fermi_level_per_eV_per_atom_of_its_element": {"La 5d": 0.51, "La 4f": 0.084, "Ni 3d": 0.9, "Sn 5s": 0.053, "Sn 5p": 0.48}}, "structure": {"cell": {"a": 3.919, "b": 6.438, "c": 10.516}, "sites": [["La", "2a", 0, 0, 0], ["Ni", "2d", 0.5, 0, 0.5], ["Ni", "8l", 0, 0.1836, 0.3856], ["Sn", "4j", 0.5, 0, 0.2611]], "relaxed_in": "r²SCAN", "starting_structure": "a guess, made by putting other elements into a known structure and scaling its cell"}, "ground_state": {"method": "r²SCAN", "program": "our DFT code", "energy_above_hull_meV_per_atom": 148, "magnetic_order": "none"}, "notes_on_the_results": {"notes": ["Within 1.5 eV of the Fermi level the density of states, per eV and atom and averaged over about 0.1 eV, is highest (3.47) at −1.10 eV. It stays above half of that from −1.43 to −0.48 eV. Within 1.5 eV of the Fermi level it is lowest (0.38) at the upper end of that range."]}, "run_times": {"this_property": ["Our DFT code, r²SCAN single point with density of states (8 atoms, 10×10×10 k-mesh, 18×18×18 k-mesh for the density of states): 57 s on 16 vCPUs (AMD EPYC)."]}}